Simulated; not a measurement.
{"formula": "Nb9Pt4Ga", "space_group": "I4/mcm", "property": "plasma frequency and Fermi velocity", "method": {"name": "r²SCAN", "program": "The DFT code and BoltzTraP2 26.3.1", "known_error": "In our tests on 28 metals, its plasma frequencies missed the measured ones by 13% in the median and were mostly too high, most of all in the magnets Fe and FeSn, at 1.7 and 2.6 times the measured."}, "notes": ["BoltzTraP2 interpolated the bands from 828 irreducible k-points. The sums over the Fermi surface are at 300 K, without spin–orbit coupling. The plasma frequency is Drude's, unscreened. All electrons are taken to have one mean free path λ, which isn't calculated. Correlations that make electrons heavier are left out."], "values": {"plasma_frequency_eV": 2.0, "rms_fermi_velocity_1e5_m_per_s": 1.78, "resistivity_times_mean_free_path_1e-16_ohm_m2": 24.9, "lowest_plasma_frequency_eV": 1.76, "highest_plasma_frequency_eV": 2.41, "resistivity_times_mean_free_path_along_best_axis_1e-16_ohm_m2": 18.4, "resistivity_times_mean_free_path_along_worst_axis_1e-16_ohm_m2": 30.3}, "structure": {"cell": {"a": 13.507, "c": 5.211}, "sites": [["Nb", "4b", 0, 0.5, 0.25], ["Nb", "16k", 0.0686, 0.2913, 0], ["Nb", "16k", 0.0807, 0.8382, 0], ["Pt", "8e", 0.25, 0.25, 0.25], ["Pt", "8h", 0.126, 0.626, 0], ["Ga", "4a", 0, 0, 0.25]], "relaxed_in": "r²SCAN", "starting_structure": "a guess, made by putting other elements into another crystal's structure, and relaxing or resizing it with learned potentials"}, "ground_state": {"method": "r²SCAN", "program": "dft", "energy_above_hull_meV_per_atom": 14, "magnetic_order": "none"}, "notes_on_the_results": {"notes": ["The plasma frequency is 1.76 eV in the ab plane and 2.41 along c, with a root mean square of 2.00. On their own k-mesh, these sums have 0.81 states per eV and atom at the Fermi level.", "The resistivity times λ is 30.3 × 10⁻¹⁶ Ω m² in the ab plane and 18.4 along c, with a harmonic mean of 24.9."]}, "run_times": {"this_property": ["r²SCAN single point with band energies, 10 runs (28 atoms, 96 k-points): from 31 s (bands at 26 k-points) to 3.4 min (bands at 320 k-points) on 16 vCPUs (Intel Xeon), summing to 20 min.", "BoltzTraP2, band interpolation and Boltzmann transport, 5 runs (28 atoms): from 4 s (14 bands, 134 irreducible k-points) to 14 s (14 bands, 828 irreducible k-points) on 4 vCPUs (AMD EPYC), summing to 33 s.", "Together these used 5.3 vCPU-hours."]}}